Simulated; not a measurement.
{"series": "Ordered monolayers: R = phenyl; bare RuAl(110); 3.99 molecules per nm²", "what_changes": "the head", "about": "These values are gathered from the members' own records, and the series may have further members that aren't given here. A pair of members is compared in the methods that have both. The methods disagree on it if two put it in opposite orders, each by more than any stated margin, and it's otherwise too close to tell if one is within that margin. Signs are counted likewise. A percentage is null where the mean size is within the margin. Agreement between methods doesn't show that they're right.", "quantities": [{"quantity": "the energy of the equation, per molecule, in eV"}, {"quantity": "the change of work function, in eV", "members": [{"member": "R–COOH → RCOO* + ½ H₂", "rev-vdW-DF2": -1.53, "r²SCAN+rVV10": -1.58, "optB88-vdW": -1.5, "BEEF-vdW": -1.42}, {"member": "R–C≡CH → RCC* + ½ H₂", "rev-vdW-DF2": -1.2, "r²SCAN+rVV10": -1.24, "optB88-vdW": -1.15, "BEEF-vdW": -1.08}, {"member": "R–NH₂ → RNH₂*", "note": "Not every molecule has a bond to the face, going by distances. A ring has leant over, and binds the metal through its own carbons, so its values are unlike an upright layer's, which in BEEF-vdW is often the lower.", "rev-vdW-DF2": -2.14, "r²SCAN+rVV10": -2.22, "optB88-vdW": -2.13, "BEEF-vdW": -2.06}, {"member": "R–OH → RO* + ½ H₂", "note": "A ring has leant over, and binds the metal through its own carbons, so its values are unlike an upright layer's, which in BEEF-vdW is often the lower.", "rev-vdW-DF2": -1.28, "r²SCAN+rVV10": -1.32, "optB88-vdW": -1.23, "BEEF-vdW": -1.17}, {"member": "R–PO(OH)₂ → RPO₃* + H₂", "note": "This layer is overcrowded: in rev-vdW-DF2 that of 3.19 per nm², at -2.83 eV a molecule, is lower even per area."}, {"member": "R–PO(OH)₂ → RPO₃H* + ½ H₂", "rev-vdW-DF2": -1.7, "r²SCAN+rVV10": -1.73, "optB88-vdW": -1.67, "BEEF-vdW": -1.58}, {"member": "R–SH → RS* + ½ H₂", "note": "A ring has leant over, and binds the metal through its own carbons, so its values are unlike an upright layer's, which in BEEF-vdW is often the lower.", "rev-vdW-DF2": -1.63, "r²SCAN+rVV10": -1.68, "optB88-vdW": -1.59, "BEEF-vdW": -1.51}, {"member": "R–SO₃H → RSO₃* + ½ H₂", "rev-vdW-DF2": -2.46, "optB88-vdW": -2.44, "BEEF-vdW": -2.32}]}]}